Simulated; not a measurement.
{"material": "amorphous Si₆₉Al₃₁ oxynitride with 26% N", "family": "silicate, aluminate and oxynitride glasses", "design": {"Al": 31, "Mg": 0, "Sr": 0, "La": 0, "Y": 0, "Sc": 0, "Ta": 0, "Ti": 0, "nitrogen": 26}, "nominal_atomic_percent": {"Si": 26.21, "Al": 11.78, "O": 45.89, "N": 16.12}, "method": "One small cell of this glass, which a learned potential quenched from the melt. r²SCAN in the DFT code relaxed the atoms without spin, in a cell whose volume the potential had set, and HSE06 was run on the result. A gap lies between a cell's highest filled and lowest empty levels at Γ, so tail and defect states count. The formation energy is from the elements' crystals and O₂ and N₂ molecules, with no correction. The quench is many orders of magnitude faster than any real melt's, and the glass has no hydrogen or pores, so a deposited film may be denser or lighter. This composition may crystallise, unmix or lose nitrogen when it is really melted.", "check_against_measurements": "None of these values has been checked against measurements.", "atoms_in_the_cell": {"Al": 9, "N": 13, "O": 36, "Si": 21}, "shows_crystalline_order": false, "formation_energy_ev_per_atom": -2.418, "r2scan_gap_ev": 3.785, "hse06_gap_ev": 4.727, "relaxation": {"converged": true, "steps": 5, "energy_change_ev": -0.087, "largest_force_left_ev_per_angstrom": 0.058}, "structure_from_the_learned_potential": {"cubic_cell_side_angstrom": 10.017, "positions_angstrom": {"Al": [[5.567, 2.664, 6.482], [2.211, 4.755, 8.26], [8.841, 6.8, 6.327], [3.885, 8.08, 4.939], [3.342, 7.293, 7.997], [2.642, 2.607, 4.682], [2.406, 0.197, 9.696], [4.254, 4.999, 5.845], [1.715, 9.476, 6.148]], "N": [[8.337, 10.0, 7.928], [9.866, 8.96, 2.749], [5.511, 8.93, 4.596], [9.619, 5.117, 6.036], [1.103, 3.377, 7.735], [5.239, 6.618, 5.71], [4.988, 6.545, 8.543], [6.011, 4.146, 9.638], [2.593, 1.914, 2.949], [6.644, 1.322, 5.739], [3.659, 0.153, 1.101], [0.161, 8.371, 9.779], [1.139, 0.152, 7.913]], "O": [[7.547, 0.285, 3.408], [7.92, 7.453, 4.982], [6.007, 9.783, 9.504], [5.816, 4.472, 6.789], [3.689, 7.121, 3.436], [3.475, 8.728, 9.182], [2.018, 8.899, 4.402], [1.713, 7.514, 1.731], [1.974, 6.408, 9.101], [0.789, 3.24, 1.331], [8.598, 4.192, 8.46], [8.921, 2.413, 6.59], [3.071, 8.353, 6.554], [5.267, 8.051, 1.253], [7.52, 6.59, 7.463], [9.265, 0.17, 5.348], [5.133, 1.301, 3.326], [4.585, 2.488, 0.979], [4.44, 5.718, 1.259], [8.28, 3.942, 1.056], [0.032, 8.003, 6.962], [2.794, 1.729, 8.885], [9.603, 4.637, 3.227], [3.007, 5.61, 6.936], [2.192, 1.38, 6.016], [0.833, 6.654, 4.175], [6.209, 6.626, 3.163], [1.76, 4.117, 4.662], [7.473, 2.02, 9.447], [9.891, 1.54, 3.145], [4.17, 3.255, 5.409], [0.972, 0.638, 0.925], [3.614, 4.255, 9.283], [0.113, 5.722, 0.786], [5.086, 2.183, 8.073], [8.356, 10.003, 0.676]], "Si": [[8.205, 0.96, 6.42], [1.115, 1.871, 2.139], [9.7, 4.406, 1.639], [4.891, 5.383, 9.756], [4.03, 1.435, 2.113], [1.016, 6.969, 0.331], [7.611, 3.623, 9.628], [6.369, 7.427, 4.602], [1.734, 1.782, 7.632], [4.839, 6.899, 2.316], [9.829, 9.093, 8.164], [4.713, 2.931, 9.436], [4.7, 9.175, 0.263], [1.198, 7.952, 3.27], [9.795, 9.429, 1.079], [9.119, 0.198, 3.7], [0.465, 5.085, 4.547], [6.162, 0.445, 4.285], [9.535, 3.814, 7.161], [6.024, 6.118, 7.231], [7.483, 0.423, 9.378]]}}, "structure_relaxed_by_dft": {"cubic_cell_side_angstrom": 10.017, "positions_angstrom": {"Al": [[5.568, 2.677, 6.475], [2.226, 4.754, 8.258], [8.821, 6.777, 6.347], [3.919, 8.051, 4.951], [3.372, 7.308, 7.987], [2.638, 2.629, 4.67], [2.423, 0.187, 9.705], [4.271, 5.009, 5.854], [1.755, 9.504, 6.129]], "N": [[8.333, 9.993, 7.93], [9.846, 8.949, 2.751], [5.521, 8.929, 4.561], [9.589, 5.104, 6.021], [1.112, 3.382, 7.72], [5.244, 6.631, 5.722], [4.99, 6.548, 8.556], [6.018, 4.147, 9.604], [2.597, 1.927, 2.944], [6.642, 1.329, 5.724], [3.645, 0.128, 1.12], [0.175, 8.383, 9.778], [1.146, 0.139, 7.886]], "O": [[7.537, 0.285, 3.388], [7.929, 7.454, 5.001], [5.999, 9.796, 9.528], [5.813, 4.481, 6.787], [3.687, 7.092, 3.445], [3.484, 8.734, 9.178], [2.01, 8.916, 4.382], [1.716, 7.538, 1.729], [1.99, 6.418, 9.105], [0.762, 3.236, 1.358], [8.609, 4.19, 8.452], [8.935, 2.39, 6.611], [3.086, 8.362, 6.543], [5.276, 8.06, 1.292], [7.522, 6.573, 7.502], [9.237, 0.163, 5.344], [5.131, 1.305, 3.318], [4.598, 2.469, 0.96], [4.455, 5.715, 1.27], [8.267, 3.964, 1.044], [0.014, 7.967, 6.986], [2.786, 1.729, 8.901], [9.562, 4.66, 3.22], [3.006, 5.615, 6.935], [2.195, 1.391, 6.016], [0.832, 6.648, 4.162], [6.219, 6.6, 3.177], [1.714, 4.101, 4.631], [7.474, 2.027, 9.419], [9.898, 1.534, 3.177], [4.164, 3.274, 5.391], [0.964, 0.642, 0.933], [3.621, 4.255, 9.289], [0.141, 5.716, 0.781], [5.059, 2.178, 8.054], [8.358, 0.002, 0.676]], "Si": [[8.195, 0.956, 6.421], [1.106, 1.872, 2.156], [9.686, 4.413, 1.637], [4.898, 5.385, 9.765], [4.022, 1.431, 2.109], [1.03, 6.979, 0.335], [7.614, 3.63, 9.62], [6.385, 7.428, 4.597], [1.734, 1.784, 7.646], [4.857, 6.885, 2.333], [9.827, 9.091, 8.15], [4.72, 2.932, 9.43], [4.701, 9.16, 0.284], [1.189, 7.956, 3.268], [9.79, 9.427, 1.086], [9.101, 0.195, 3.7], [0.437, 5.083, 4.533], [6.159, 0.447, 4.267], [9.54, 3.808, 7.154], [6.03, 6.118, 7.253], [7.475, 0.425, 9.38]]}}, "run_times": ["a learned potential's quench at 7 K/ps in LAMMPS, 4 melts to a run, 4 runs (400 to 403 atoms): 3,716 to 5,460 s each on 4 vCPUs (AMD EPYC).", "a learned potential's quench of 6 small cells in LAMMPS (79 atoms): 296 s on 4 vCPUs (Intel Xeon).", "r²SCAN relaxation, 6 runs (79 atoms): 13 to 44 s each on 16 vCPUs (AMD EPYC, Intel Xeon).", "r²SCAN single point, 6 runs (79 atoms): 6 to 12 s each on 16 vCPUs (AMD EPYC, Intel Xeon).", "HSE06 single point, 6 runs (79 atoms): 11 to 38 s each on 16 vCPUs (AMD EPYC, Intel Xeon)."]}